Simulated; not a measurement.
{"film": "amorphous In–Ga oxide (In:Ga = 1:1)", "defect": "one H in an oxygen vacancy", "series": "Single H atoms in oxygen vacancies in amorphous In–Ga oxide (In:Ga = 1:1), from site to site", "method": "Plane-wave PAW DFT in our DFT code, at the one k-point (¼, ¼, ¼) and at the film's own fixed lattice. r²SCAN found the structures, with the middle of a smooth cutoff at 330 eV in the searches and then at 540 eV. HSE06, DD-PBE0 and HISS are single points at those structures, at 510 eV. DD-PBE0 has 1/ε∞ = 0.275 of exact exchange, by the film's calculated ε∞, and HISS is a double range-separated hybrid. An even number of electrons was relaxed without spin, and then tested for a lower magnetic state in r²SCAN, but in the hybrids only at saddles with a narrow gap. \"HSE06, relaxed\" is no single point, but has each structure converged again in HSE06. At each charge DFT relaxed starting structures about the site, and for a full shell that stayed there a learned potential proposed more. The lowest form at the site was taken, which needn't be the lowest in the cell. Where hops were searched, it then settled, step by step, into any lower minimum that it reaches with its electrons kept, either over less than 0.2 eV or, if that minimum is no hop away, by a way no higher than its lowest hop. Values are for the settled form unless they say otherwise. Only forms with the H on metal were searched, and a hydroxyl beside trapped electrons may lie lower. Further electrons count as the defect's if a metal within 4.2 Å of the H has a good share of them, so their trap may be a new bond beside it. Some starts at −1 moved metals or an O by 1 to 3 Å to make room for one, and how fast such a form arises is unknown. The learned potential followed up only the first round of those starts, and only where that gave a new or lower form. A hop moves an O or H by over 1.5 Å to another site, or changes what an H is bonded to. It keeps any trapped electrons at every minimum and saddle on its way, and in r²SCAN has a barrier back of at least 0.15 eV. Its barrier is r²SCAN's highest saddle over the start, with no zero-point energy or correction for images. Where it has several, those within 0.1 eV of that one were tested too, and some lower ones, as where its prefactor is large. Its rate adds the waiting time over any of them that lengthens the wait by a quarter or more in some method. An untested one may still be the slowest. A rate is along that one way, and counts no time in any minimum but the start. A hop's end may fall further. A single hop may be undone, so these aren't the activation energies of diffusion. Climbing-image nudged elastic bands (NEBs) ran towards the likeliest neighbouring minima. A saddle was sought at each hump, and any that converged was relaxed down both sides, until saddles, or NEBs with no hump, joined the two ends, or a few rounds had run. The lowest hops found are given, with each sort of end in turn. Rates are from harmonic transition-state theory with quantum modes and no thermal expansion, times Skodje and Truhlar's tunnelling factor for a parabolic barrier. A prefactor is one saddle's rate divided by exp(−barrier/kT), so it includes the zero-point energy, which the barrier leaves out. Every method's rate has r²SCAN's prefactor, in which any other mode within 15 cm⁻¹ of zero counts as 15. The modes are the whole cell's, at the lower cutoff. Structures and charges are r²SCAN's. In, Ga and Zn count as bonded to O within 2.65, 2.35 and 2.5 Å, and to H within 2.45, 2.2 and 2.25. A bond to O is broken or made if it passes that by 0.15 Å on both sides. Coordinates are in Å from the O, the vacant site, the H or the middle of two H.", "film's_making": "The film is modelled by 8 cubic, periodic and stoichiometric cells of 180 atoms, with no surface and no hydrogen of their own. A learned potential cooled each from a melt, at 10 K/ps from 1,900 to 700 K, at no pressure. r²SCAN relaxed the cells to zero pressure, though a cube keeps a shear stress of about 1 GPa, and aged them: it put a vacancy (neutral, and +2) or a proton at each O, or a hydride beside each metal atom, relaxed, undid that and relaxed again, and kept any form that was over 0.04 eV lower with no O–O or metal–metal bond. A wider search can still find lower ones. A sputtered or ALD film isn't made so, and its structure may differ.", "known_errors": "At 34 sites r²SCAN's search was repeated with twice the effort and another seed. Of their 50 lowest barriers, 37 stayed within 0.05 eV. The rest moved by a median of 24%, and three several-fold, mostly as the defect began in another form. At the full cutoff and with opposite finite differences, 12 hops' r²SCAN prefactors moved by 0.08 of a decade (root mean square; 20%), but the harmonic approximation itself wasn't tested. Converged again in cells eight times as large, in r²SCAN at the lower cutoff, 61 barriers moved by 0.10 eV (root mean square; 12% of their mean), and most where the defect rearranges the film widely. Nine more had saddles whose filled level lay over r²SCAN's conduction edge or within 0.3 eV of it, and at least four of those ionised. Even with their electrons kept at the defect, the nine fell by 25% on average (17% in HSE06 at those structures), and two by over 75%. At the same structures, 31 r²SCAN barriers differed in VASP by 0.05 eV (root mean square; 6%). Against the RPA at the same structures, 36 barriers of defects with H were on average 12% lower in r²SCAN, and 7 to 8% in HSE06 and DD-PBE0, while HISS's scattered by 12%. For 24 of bare vacancies, the root mean square difference was 5% in HSE06 and DD-PBE0, 10% in r²SCAN and 14% in HISS.", "lab_check": "We found no measured barrier or rate that is known to be this defect's, so these values are unchecked. Models of films' anneals and transistors' drift that were built on like calculations have missed their tests against measurements.", "cell": {"atoms": "In36 Ga36 O108", "side_Å": 13.31, "film's_density_g/cm³": 6.02}, "site": "cell 4, site 91 (In3Ga), an O that was chosen at random, apart from its cell's others", "charges": [{"charge": "+1", "start": {"vacant_O_site_in_the_perfect_film": {"its_metals_(and_how_many_O_each_has)": "Ga at 1.90 Å (4 O), In at 2.16 Å (5 O), In at 2.20 Å (6 O), In at 2.39 Å (6 O)", "Bader_charge_e": -1.31, "electron's_potential_energy_over_the_mean_at_O_eV": -0.72}, "hydrogen_is": "H on metal", "hydrogen": [{"nearest_O_Å": 2.56, "its_metals": "Ga at 1.69 Å (4 O), In at 2.05 Å (5 O)", "Bader_charge_e": -0.47}]}, "search": "53 relaxations at neighbouring places, 34 NEBs and 46 saddles", "hops": [{"hop": "the O about the H rearrange", "saddles_on_the_way": 1, "H_moves_Å": [0.39], "film's_change": {"furthest_move": "O by 2.07 Å", "move_over_0.5_Å": "5 O and 1 In", "bonds_broken": "2 In–O and 1 Ga–O", "bonds_made": "3 In–O"}, "saddle": {"its_unstable_mode_moves_most": "O", "hydrogen": [{"nearest_O_Å": 2.612, "its_metals": "Ga at 1.65 Å (3 O), In at 2.04 Å (5 O)", "Bader_charge_e": -0.45}], "moving_O's_metals": "Ga at 1.78 Å (4 O), In at 1.98 Å (5 O)", "atoms_within_3.5_Å_of_the_moving_O_xyz": "O 0.00 0.00 0.00; Ga -1.28 0.00 1.24; In 1.70 -1.01 -0.12; O 1.51 -0.25 -2.19; O -1.98 1.64 0.77; O -2.06 -1.62 0.75; H 1.11 2.49 -0.14; O 2.18 -0.16 1.88; Ga -0.81 -2.83 0.15; O -1.04 1.62 -2.29; O 0.67 -2.73 1.28; Ga 0.05 0.35 -3.07; O -0.76 -0.22 3.03; In -0.49 3.11 0.94; O 0.33 -3.00 -1.34; In -2.79 1.33 -1.19", "imaginary_wavenumber_cm⁻¹": 90}, "end": {"hydrogen_is": "H on metal", "hydrogen": [{"nearest_O_Å": 2.189, "its_metals": "Ga at 1.55 Å (3 O), In at 2.18 Å (6 O)", "Bader_charge_e": -0.42}]}, "end_over_the_start_eV": {"r²SCAN": 0.16, "HSE06": 0.16, "DD-PBE0": 0.15, "HISS": 0.06, "HSE06, relaxed": 0.18}, "barrier_eV": {"r²SCAN": 0.58, "HSE06": 0.58, "DD-PBE0": 0.56, "HISS": 0.48, "HSE06, relaxed": 0.59}, "barrier's_range_across_methods": {"eV": 0.11, "percent_of_their_mean": 20}, "zero-point_change_eV": 0.02, "rates": {"100 °C": {"prefactor_THz": 6.2, "log10_of_the_rate_per_second": {"r²SCAN": 5.0, "HSE06": 5.0, "DD-PBE0": 5.2, "HISS": 6.3, "HSE06, relaxed": 4.8}, "range_in_decades": 1.5, "H's_rate_over_D's": 0.9}, "250 °C": {"prefactor_THz": 8.0, "log10_of_the_rate_per_second": {"r²SCAN": 7.3, "HSE06": 7.3, "DD-PBE0": 7.5, "HISS": 8.3, "HSE06, relaxed": 7.2}, "range_in_decades": 1.0, "H's_rate_over_D's": 1.0}, "400 °C": {"prefactor_THz": 8.9, "log10_of_the_rate_per_second": {"r²SCAN": 8.6, "HSE06": 8.6, "DD-PBE0": 8.7, "HISS": 9.3, "HSE06, relaxed": 8.5}, "range_in_decades": 0.8, "H's_rate_over_D's": 1.0}}}, {"hop": "H moves among the metals", "saddles_on_the_way": 1, "H_moves_Å": [2.55], "film's_change": {"furthest_move": "O by 1.89 Å", "move_over_0.5_Å": "4 O and 2 In", "bonds_broken": "3 In–O and 1 Ga–O", "bonds_made": "3 In–O"}, "saddle": {"its_unstable_mode_moves_most": "O", "hydrogen": [{"nearest_O_Å": 2.326, "its_metals": "In at 1.80 Å (4 O), Ga at 1.89 Å (4 O)", "Bader_charge_e": -0.47}], "moving_O's_metals": "Ga at 1.91 Å (4 O), In at 2.14 Å (5 O), In at 2.40 Å (6 O), In at 2.54 Å (6 O)", "atoms_within_3.5_Å_of_the_moving_O_xyz": "O 0.00 0.00 0.00; Ga 0.31 -0.08 -1.88; In 0.25 -1.42 1.57; H 0.25 -1.89 -1.33; In -2.39 -0.04 0.27; In 0.56 2.48 -0.06; O -1.63 1.95 0.43; O 0.05 1.82 -2.01; O -1.72 -0.75 2.21; O 2.15 -0.23 -2.01; O 2.30 -1.84 0.93; Ga 2.93 -1.10 -0.60; O -2.78 0.89 -1.81", "imaginary_wavenumber_cm⁻¹": 96}, "end": {"hydrogen_is": "H on metal", "hydrogen": [{"nearest_O_Å": 2.379, "its_metals": "In at 1.78 Å (4 O), Ga at 2.05 Å (4 O)", "Bader_charge_e": -0.45}]}, "end_over_the_start_eV": {"r²SCAN": 0.63, "HSE06": 0.35, "DD-PBE0": 0.28, "HISS": -0.02, "HSE06, relaxed": 0.3}, "barrier_eV": {"r²SCAN": 0.9, "HSE06": 0.68, "DD-PBE0": 0.63, "HISS": 0.35, "HSE06, relaxed": 0.68}, "barrier's_range_across_methods": {"eV": 0.55, "percent_of_their_mean": 84}, "zero-point_change_eV": 0.08, "rates": {"100 °C": {"prefactor_THz": 0.32, "log10_of_the_rate_per_second": {"r²SCAN": -0.7, "HSE06": 2.3, "DD-PBE0": 3.0, "HISS": 6.7, "HSE06, relaxed": 2.3}, "range_in_decades": 7.4, "H's_rate_over_D's": 1.0}, "250 °C": {"prefactor_THz": 0.56, "log10_of_the_rate_per_second": {"r²SCAN": 3.1, "HSE06": 5.2, "DD-PBE0": 5.7, "HISS": 8.3, "HSE06, relaxed": 5.2}, "range_in_decades": 5.3, "H's_rate_over_D's": 1.0}, "400 °C": {"prefactor_THz": 0.72, "log10_of_the_rate_per_second": {"r²SCAN": 5.1, "HSE06": 6.8, "DD-PBE0": 7.1, "HISS": 9.2, "HSE06, relaxed": 6.7}, "range_in_decades": 4.1, "H's_rate_over_D's": 1.0}}}, {"hop": "from H on metal to a hydroxyl", "saddles_on_the_way": 3, "H_moves_Å": [1.85], "film's_change": {"furthest_move": "In by 1.59 Å", "move_over_0.5_Å": "1 In, 1 Ga and 7 O", "bonds_broken": "2 In–O", "bonds_made": "3 In–O and 2 Ga–O"}, "saddle": {"its_unstable_mode_moves_most": "H", "hydrogen": [{"nearest_O_Å": 1.449, "next_O_Å": 2.52, "between_those_O_Å": 2.7, "nearest_O's_metals": "Ga at 2.01 Å (5 O), In at 2.20 Å (5 O), In at 2.23 Å (6 O)", "its_metals": "In at 2.25 Å (5 O), In at 2.25 Å (4 O), In at 2.45 Å (5 O)", "Bader_charge_e": -0.09}], "atoms_within_3.5_Å_of_the_moving_H_xyz": "H 0.00 0.00 0.00; O 0.96 0.89 0.62; In 0.40 -0.62 2.12; In -0.25 -2.16 -0.58; In -2.34 0.49 0.51; O 1.84 -0.13 -1.72; Ga 2.60 -0.06 -0.05; O -1.50 2.43 0.70; O -1.63 0.00 2.56; O 2.41 -1.24 1.37; Ga 0.94 1.07 -2.72; O 0.21 -2.63 1.58; O 0.19 2.55 -1.79; In 0.69 3.07 0.25", "imaginary_wavenumber_cm⁻¹": 1355}, "end": {"hydrogen_is": "a hydroxyl", "hydrogen": [{"nearest_O_Å": 0.974, "next_O_Å": 2.36, "between_those_O_Å": 2.74, "nearest_O's_metals": "Ga at 2.11 Å (5 O), In at 2.25 Å (6 O), In at 2.37 Å (5 O)", "Bader_charge_e": 0.54}], "trapped_electrons": {"of_the_highest_filled_level": "In with 4 O has 20% (and gains 0.63 e), In with 5 O has 11% (and gains 0.38 e)", "closest_of_those_metals": "In–In at 3.42 Å, against 3.88 in the perfect film"}}, "end_over_the_start_eV": {"r²SCAN": 0.35, "HSE06": 0.17, "DD-PBE0": 0.16, "HISS": 0.18, "HSE06, relaxed": 0.17}, "barrier_eV": {"r²SCAN": 1.37, "HSE06": 1.32, "DD-PBE0": 1.33, "HISS": 1.4, "HSE06, relaxed": 1.33}, "barrier's_range_across_methods": {"eV": 0.08, "percent_of_their_mean": 6}, "zero-point_change_eV": -0.03, "rates": {"100 °C": {"prefactor_THz": 180.0, "log10_of_the_rate_per_second": {"r²SCAN": -4.3, "HSE06": -3.6, "DD-PBE0": -3.7, "HISS": -4.7, "HSE06, relaxed": -3.8}, "range_in_decades": 1.1, "H's_rate_over_D's": 4.9}, "250 °C": {"prefactor_THz": 66.0, "log10_of_the_rate_per_second": {"r²SCAN": 0.6, "HSE06": 1.1, "DD-PBE0": 1.0, "HISS": 0.3, "HSE06, relaxed": 1.0}, "range_in_decades": 0.8, "H's_rate_over_D's": 2.3}, "400 °C": {"prefactor_THz": 48.0, "log10_of_the_rate_per_second": {"r²SCAN": 3.4, "HSE06": 3.8, "DD-PBE0": 3.7, "HISS": 3.2, "HSE06, relaxed": 3.7}, "range_in_decades": 0.6, "H's_rate_over_D's": 1.9}}}]}], "note_on_the_runs": "A run of rough relaxations has up to four, with the time of all and the steps of the longest.", "run_times": ["rough r²SCAN relaxations of a search, in our DFT code, 18 runs (180 atoms): 340 to 750 s each on 8 vCPUs (AMD EPYC).", "rough r²SCAN bands, with their saddles and descents, in our DFT code, 34 runs (180 atoms): 229 to 2,884 s each on 8 vCPUs (AMD EPYC, Intel Xeon).", "r²SCAN saddle search and single point, in our DFT code, 3 runs (180 atoms): 369 to 436 s each on 8 vCPUs (AMD EPYC).", "single points in HSE06, DD-PBE0, HISS, with the search for lower states, in our DFT code, 6 runs (180 atoms): 39 to 57 s each on one H200.", "HSE06 saddle search and single point, in our DFT code, 3 runs (180 atoms): 27 to 42 s each on one H200.", "r²SCAN relaxation and single point, in our DFT code, 3 runs (180 atoms): 315 to 366 s each on 8 vCPUs (AMD EPYC).", "HSE06 relaxation and single point, in our DFT code, 3 runs (180 atoms): 22 to 24 s each on one H200.", "the whole cell's rough r²SCAN force constants, by finite differences, in our DFT code, 4 runs (180 atoms): 180 to 201 s each on one H200."]}